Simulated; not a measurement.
{"title": "F dissolved in Mo₂C, between its sites and at its vacancies", "series": ["F in conducting carbides, at vacancies", "F in conducting carbides, between the sites", "Light impurities in Mo₂C, at C vacancies", "Light impurities in Mo₂C, at Mo vacancies", "Light impurities in Mo₂C, between the sites"], "method": "Plane-wave PAW DFT in VASP 6.6.1, in a neutral periodic cell of the ideal crystal, of fixed size, with no spin–orbit coupling. The supercells have no spin, though PBEsol tested the guest's main structures for a moment. The learned potentials PET-MAD-S 1.6 and PET-OMAD-S 1.0 proposed structures and shaped the optimiser's steps, and give none of the values. r²SCAN relaxed them with quicker settings: a coarse 2×2×2 k-mesh, a smearing of 0.2 eV, a cutoff of 400 eV, and softer PAW datasets, some with fewer semicore shells. Those also gave the guest's force constants, by central differences with the host held still. Its final energies are single points at 500 eV, with the recommended or harder datasets, on a 5×5×4 mesh in the coarse mesh's density (Harris's energy), extrapolated from a smearing of 0.1 eV to none. For those each structure was given any symmetry that it had within 0.1 Å, and stretched to those datasets' lattice, which was relaxed at 800 eV. r²SCAN+rVV10, PBEsol and RPBE gave single points at those structures on the coarse mesh, stretched to each one's own lattice (for r²SCAN+rVV10 only to first order, by the pressure), and take r²SCAN's correction for the mesh and its force constants. Each relaxed its own gases and elements.", "search": "Each potential relaxed the guest from starts all over the crystal and within 2.8 Å of each vacancy, and shook the lowest forms. Forms with a neighbour of another element in the vacancy, and the guest at that neighbour's site, were also sought. r²SCAN screened the unlike low ones by single points, and relaxed the likeliest. A lower form can be missed, and the guest meets no other defect or guest. Twenty random cases were searched again, harder and from another seed but with the same potentials. They gave no lower interstitial, and one trap that was 0.04 eV lower. ", "definitions": "A solution energy is that of putting one guest atom in the crystal, in the lowest form found, and is positive where that costs energy. It's static unless it has the zero-point energies, of the guest and the gas alone. At a vacancy the guest may take the empty site or lie beside it, and the removed atom joins its own pure element (diamond; body-centred cubic Mo), so those energies are lower in a crystal that is poor in that element, and the sites are not for one equilibrium. A binding energy is that gained when an interstitial guest meets a vacancy that is already there. A solubility is the guests per host atom in equilibrium with 1 bar of each named gas, for an ideal gas and guests that don't meet. Above about −2 it only says how far the guest's activity must fall for the solution to be dilute, and any compound that the guest forms with the host would cap it. Values at a temperature count the guest's own harmonic vibrations and its equivalent places, but not the host's vibrations, expansion, melting or changes of phase, which can be worth a decade or two. A relaxation volume is the defect's swelling of the crystal at a fixed shape: the rise in the cell's pressure times its volume, over the bulk modulus for an even scaling of the perfect crystal. A free crystal's can differ much where the crystal is anisotropic or its atoms shift under pressure, and a small one even in sign. The strain energy is roughly what the even swelling would release, and hasn't been taken off.", "known_errors": "We found no sound measurement for this sort of guest and host, so these values are unchecked. In tests, a still finer mesh moved solution and binding energies by up to 0.07 eV (6%) in eight cases, harder datasets at 600 eV by up to 0.04 eV (1%) in six, and a self-consistent density moved five solution energies by up to 0.03 eV (1%). Seventeen metals' vacancies were within 3% of a second program's. The fine mesh's own correction can be 0.6 eV (20 to 60%), so the other methods, which borrow it, aren't wholly independent. The cell's size wasn't tested. Relaxation volumes come from the coarse mesh, and were up to 12% off for five interstitials, and probably about 20% for copper's vacancy, though one doubtful test gave 50%.", "host": {"name": "Mo₂C", "structure": "anti-α-PbO₂ type", "space_group": "Pbcn (60)", "r²SCAN lattice constants, Å": [4.728, 6.056, 5.215], "r²SCAN bulk modulus, under a uniform stretch with no relaxation, GPa": 315, "supercell": "144 sites, about 12 Å or more from their images", "formation energy, eV per atom": {"r²SCAN": -0.17, "r²SCAN+rVV10": -0.17, "PBEsol": -0.2, "RPBE": -0.18}, "r²SCAN mean Bader charges, e": {"Mo": 0.77, "C": -1.54}}, "forms": {"as an interstitial": {"solution energy, eV": {"from F₂ gas": {"static": {"r²SCAN": 0.3, "r²SCAN+rVV10": 0.26, "PBEsol": 0.83, "RPBE": 1.12}, "with zero-point energies": {"r²SCAN": 0.32, "r²SCAN+rVV10": 0.28, "PBEsol": 0.86, "RPBE": 1.14}}, "from HF, leaving H₂": {"static": {"r²SCAN": 3.12, "r²SCAN+rVV10": 3.08, "PBEsol": 3.63, "RPBE": 3.81}, "with zero-point energies": {"r²SCAN": 3.06, "r²SCAN+rVV10": 3.02, "PBEsol": 3.58, "RPBE": 3.76}}}, "agreement": "r²SCAN, r²SCAN+rVV10, PBEsol and RPBE put the static solution energy from F₂ gas from 0.26 to 1.12 eV, a spread of 287% of r²SCAN's value.", "log₁₀ of the solubility in this form": {"under F₂": {"100 °C": {"r²SCAN": -8.6, "r²SCAN+rVV10": -8.1, "PBEsol": -16.1, "RPBE": -19.6}, "400 °C": {"r²SCAN": -6.6, "r²SCAN+rVV10": -6.3, "PBEsol": -10.8, "RPBE": -12.7}, "800 °C": {"r²SCAN": -5.6, "r²SCAN+rVV10": -5.4, "PBEsol": -8.3, "RPBE": -9.4}}, "under HF and H₂": {"100 °C": {"r²SCAN": -46.0, "r²SCAN+rVV10": -45.4, "PBEsol": -53.3, "RPBE": -55.3}, "400 °C": {"r²SCAN": -27.5, "r²SCAN+rVV10": -27.1, "PBEsol": -31.6, "RPBE": -32.6}, "800 °C": {"r²SCAN": -18.8, "r²SCAN+rVV10": -18.6, "PBEsol": -21.4, "RPBE": -22.0}}}, "r²SCAN's lowest form": {"form": "The guest lies 1.43 Å from the nearest site, which is one of Mo.", "guest's nearest atoms' distances, Å": {"Mo": [2.01, 2.02, 2.49], "C": [2.59]}, "guest's Bader charge, e": -0.8, "guest's Bader volume, Å³": 8.6, "quanta of the guest's vibrations, meV": [12, 17, 78], "relaxation volume, Å³": 9.9, "strain energy of the fixed cell, eV": 0.05, "atoms around the guest (x y z from it, Å)": "Mo -1.42 -1.20 -0.75; Mo 1.61 1.09 0.54; Mo -1.06 0.68 2.14; C 0.01 2.28 1.24; Mo -1.17 2.33 -0.50; C -2.25 -0.80 1.20; C -2.24 0.68 -1.41; C 0.19 -2.38 -1.44; Mo 1.24 -0.81 -2.38; C 2.41 -0.81 1.20; Mo 1.36 -2.46 0.29; C 2.41 0.67 -1.41; Mo 1.28 -0.81 2.93; Mo -1.14 -2.36 2.08; Mo -1.09 0.68 -3.13; Mo 1.31 2.23 -2.29"}, "other low forms": [{"static energy over that form, eV": {"r²SCAN": 0.12, "r²SCAN+rVV10": 0.08, "PBEsol": -0.09, "RPBE": 0.03}, "in r²SCAN": {"form": "The guest lies 1.87 Å from the nearest site, which is one of Mo.", "guest's nearest atoms' distances, Å": {"Mo": [2.21, 2.21, 2.25, 2.25, 2.56, 2.56], "C": [2.44, 2.44, 2.57, 2.79, 2.79]}, "guest's Bader charge, e": -0.83, "guest's Bader volume, Å³": 8.0, "quanta of the guest's vibrations, meV": [30, 32, 50], "relaxation volume, Å³": 7.8, "strain energy of the fixed cell, eV": 0.03, "atoms around the guest (x y z from it, Å)": "Mo 1.43 1.33 1.03; Mo -1.43 1.33 -1.03; Mo 1.28 -0.46 -1.80; Mo -1.28 -0.46 1.80; C 2.40 -0.42 0.01; C -2.40 -0.42 -0.01; Mo 1.29 -2.02 0.89; Mo -1.29 -2.02 -0.89; C 0.00 2.57 0.00; C 0.00 1.08 2.58; C 0.00 1.08 -2.58; Mo 1.18 2.58 -1.71; Mo -1.18 2.58 1.71; C 0.00 -3.46 0.00"}}]}, "at the C vacancy": {"lone vacancy's formation energy, eV": {"r²SCAN": 1.02, "r²SCAN+rVV10": 1.03, "PBEsol": 1.08, "RPBE": 0.96}, "solution energy, with the making of the vacancy, eV": {"from F₂ gas": {"static": {"r²SCAN": 0.6, "r²SCAN+rVV10": 0.57, "PBEsol": 1.13, "RPBE": 1.36}, "with zero-point energies": {"r²SCAN": 0.65, "r²SCAN+rVV10": 0.62, "PBEsol": 1.19, "RPBE": 1.41}}, "from HF, leaving H₂": {"static": {"r²SCAN": 3.42, "r²SCAN+rVV10": 3.39, "PBEsol": 3.93, "RPBE": 4.05}, "with zero-point energies": {"r²SCAN": 3.39, "r²SCAN+rVV10": 3.36, "PBEsol": 3.91, "RPBE": 4.03}}}, "binding energy, eV": {"static": {"r²SCAN": 0.72, "r²SCAN+rVV10": 0.73, "PBEsol": 0.78, "RPBE": 0.72}, "with zero-point energies": {"r²SCAN": 0.69, "r²SCAN+rVV10": 0.69, "PBEsol": 0.74, "RPBE": 0.69}}, "agreement": "r²SCAN, r²SCAN+rVV10, PBEsol and RPBE put the static binding energy from 0.72 to 0.78 eV, a spread of 8% of r²SCAN's value.", "log₁₀ of the vacancies per host atom that would trap half of the guests": {"100 °C": {"r²SCAN": -9.4, "r²SCAN+rVV10": -9.4, "PBEsol": -10.5, "RPBE": -9.3}, "400 °C": {"r²SCAN": -5.1, "r²SCAN+rVV10": -5.1, "PBEsol": -5.7, "RPBE": -5.0}, "800 °C": {"r²SCAN": -3.0, "r²SCAN+rVV10": -3.1, "PBEsol": -3.5, "RPBE": -3.0}}, "in r²SCAN": {"form": "The guest lies 1.71 Å from the nearest site, which is one of Mo. Site with no atom of its own within 0.7 Å: C (1.8 Å from the guest).", "guest's nearest atoms' distances, Å": {"Mo": [2.01, 2.07, 2.11, 2.15], "C": [2.5, 2.55]}, "guest's Bader charge, e": -0.8, "guest's Bader volume, Å³": 7.9, "quanta of the guest's vibrations, meV": [49, 56, 70], "relaxation volume, Å³": 5.5, "strain energy of the fixed cell, eV": 0.02, "atoms around the guest (x y z from it, Å)": "Mo -2.01 -0.02 -0.10; Mo 0.84 1.67 0.89; Mo 0.59 -0.07 -2.02; Mo 0.79 -1.78 0.92; C 1.85 -0.09 1.69; C 1.80 -1.53 -0.95; Mo 3.06 -0.13 -0.03; Mo -1.73 2.87 -0.09; C -2.96 -0.11 1.70; Mo -1.72 1.42 -2.61; Mo -1.78 1.46 2.56; C -0.60 2.95 1.67; Mo 0.62 -0.11 3.38; Mo -1.71 -1.58 2.56; Mo 0.66 2.89 -1.80; C -2.96 -1.60 -0.94"}}, "at the Mo vacancy": {"lone vacancy's formation energy, eV": {"r²SCAN": 2.5, "r²SCAN+rVV10": 2.67, "PBEsol": 2.91, "RPBE": 2.43}, "solution energy, with the making of the vacancy, eV": {"from F₂ gas": {"static": {"r²SCAN": 0.49, "r²SCAN+rVV10": 0.55, "PBEsol": 1.29, "RPBE": 1.18}, "with zero-point energies": {"r²SCAN": 0.52, "r²SCAN+rVV10": 0.58, "PBEsol": 1.32, "RPBE": 1.21}}, "from HF, leaving H₂": {"static": {"r²SCAN": 3.32, "r²SCAN+rVV10": 3.37, "PBEsol": 4.09, "RPBE": 3.88}, "with zero-point energies": {"r²SCAN": 3.26, "r²SCAN+rVV10": 3.31, "PBEsol": 4.04, "RPBE": 3.83}}}, "binding energy, eV": {"static": {"r²SCAN": 2.31, "r²SCAN+rVV10": 2.39, "PBEsol": 2.45, "RPBE": 2.36}, "with zero-point energies": {"r²SCAN": 2.31, "r²SCAN+rVV10": 2.38, "PBEsol": 2.45, "RPBE": 2.35}}, "agreement": "r²SCAN, r²SCAN+rVV10, PBEsol and RPBE put the static binding energy from 2.31 to 2.45 eV, a spread of 6% of r²SCAN's value.", "log₁₀ of the vacancies per host atom that would trap half of the guests": {"100 °C": {"r²SCAN": -31.2, "r²SCAN+rVV10": -32.1, "PBEsol": -33.4, "RPBE": -31.7}, "400 °C": {"r²SCAN": -17.2, "r²SCAN+rVV10": -17.7, "PBEsol": -18.5, "RPBE": -17.5}, "800 °C": {"r²SCAN": -10.7, "r²SCAN+rVV10": -11.1, "PBEsol": -11.6, "RPBE": -10.9}}, "in r²SCAN": {"form": "The guest lies 1.29 Å from the nearest site, which is one of Mo. Site with no atom of its own within 0.7 Å: Mo (1.3 Å from the guest).", "guest's nearest atoms' distances, Å": {"Mo": [2.07, 2.26, 2.28], "C": [2.33]}, "guest's Bader charge, e": -0.74, "guest's Bader volume, Å³": 9.6, "quanta of the guest's vibrations, meV": [30, 35, 57], "relaxation volume, Å³": 1.0, "strain energy of the fixed cell, eV": 0.0, "atoms around the guest (x y z from it, Å)": "Mo 1.29 1.41 0.80; Mo 1.02 -0.40 -1.97; Mo 1.09 -1.91 0.60; C -0.06 -2.03 -1.15; C 2.26 1.11 -1.08; C 2.26 -0.36 1.53; C -2.38 1.11 -1.07; C -2.38 -0.37 1.52; Mo -1.25 1.09 2.46; Mo -1.32 2.72 -0.19; C -0.18 2.69 1.55; Mo -1.28 1.16 -2.80; Mo -1.31 -1.90 2.45; Mo 1.08 -0.34 3.25; Mo 3.46 -0.35 -0.18; Mo 1.12 2.67 -1.94"}}}, "run_times": ["a perfect crystal, relaxed in r²SCAN in VASP, 4 runs (1 to 12 atoms): 68 to 1,461 s each on 32 vCPUs (AMD EPYC, Intel Xeon).", "a perfect crystal, relaxed in PBEsol in VASP, 3 runs (1 to 12 atoms): 40 to 819 s each on 32 vCPUs (AMD EPYC).", "a perfect crystal, relaxed in RPBE in VASP, 3 runs (1 to 12 atoms): 35 to 902 s each on 32 vCPUs (AMD EPYC, Intel Xeon).", "a perfect crystal, relaxed in r²SCAN+rVV10 in VASP, 3 runs (1 to 12 atoms): 50 to 835 s each on 32 vCPUs (AMD EPYC, Intel Xeon).", "a reference gas, relaxed in r²SCAN in VASP, with its vibrations, 3 runs (2 atoms): 197 to 355 s each on 16 vCPUs (AMD EPYC, Intel Xeon).", "a reference gas, relaxed in PBEsol in VASP, with its vibrations, 3 runs (2 atoms): 142 to 195 s each on 16 vCPUs (AMD EPYC, Intel Xeon).", "a reference gas, relaxed in RPBE in VASP, with its vibrations, 3 runs (2 atoms): 90 to 153 s each on 16 vCPUs (AMD EPYC).", "a reference gas, relaxed in r²SCAN+rVV10 in VASP, with its vibrations, 3 runs (2 atoms): 550 to 829 s each on 16 vCPUs (AMD EPYC).", "single points in r²SCAN and r²SCAN+rVV10 in VASP, with Bader charges by critic2, and r²SCAN's levels on the fine mesh, 9 runs (143 to 145 atoms): 6,615 to 19,902 s each on 32 vCPUs (AMD EPYC, Intel Xeon).", "a PBEsol single point in VASP, on the coarse mesh, 9 runs (143 to 145 atoms): 1,080 to 2,382 s each on 16 vCPUs (AMD EPYC, Intel Xeon).", "a RPBE single point in VASP, on the coarse mesh, 9 runs (143 to 145 atoms): 1,396 to 3,221 s each on 16 vCPUs (AMD EPYC, Intel Xeon).", "a search for forms and paths with the learned potential PET-MAD-S 1.6, which only proposes structures (145 atoms): 2,008 s on 8 vCPUs (AMD EPYC).", "a search for forms and paths with the learned potential PET-OMAD-S 1.0, which only proposes structures (145 atoms): 946 s on 8 vCPUs (AMD EPYC).", "the choice of the next runs, with any further paths from the learned potential PET-MAD-S 1.6, 6 runs: 2 to 306 s each on 4 vCPUs (AMD EPYC, Intel Xeon).", "a r²SCAN single point in VASP, to screen a proposed structure, 63 runs (143 to 145 atoms): 1,093 to 3,368 s each on 16 vCPUs (AMD EPYC, Intel Xeon).", "a r²SCAN relaxation in VASP, with the guest's force constants, 7 runs (144 to 145 atoms): 3,503 to 12,937 s each on 32 vCPUs (AMD EPYC, Intel Xeon).", "a r²SCAN search for a saddle in VASP, with the guest's force constants and a descent to its ends, 2 runs (145 atoms): 5,621 to 19,698 s each on 32 vCPUs (Intel Xeon).", "PBEsol single points in VASP, with and without spin, 4 runs (144 to 145 atoms): 3,429 to 6,860 s each on 16 vCPUs (AMD EPYC, Intel Xeon).", "a search for single sites' forms with the learned potential PET-MAD-S 1.6, which only proposes structures, 2 runs (143 atoms): 380 to 701 s each on 4 vCPUs (AMD EPYC, Intel Xeon).", "a search for single sites' forms with the learned potential PET-OMat-S 1.0, which only proposes structures, 2 runs (143 atoms): 536 to 617 s each on 4 vCPUs (AMD EPYC).", "a r²SCAN relaxation in VASP, 2 runs (143 atoms): 2,231 to 2,242 s each on 32 vCPUs (AMD EPYC, Intel Xeon).", "a search for the guest's forms at a vacancy with the learned potential PET-MAD-S 1.6, which only proposes structures, 4 runs (144 atoms): 320 to 890 s each on 8 vCPUs (AMD EPYC, Intel Xeon).", "a search for the guest's forms at a vacancy with the learned potential PET-OMAD-S 1.0, which only proposes structures, 2 runs (144 atoms): 195 to 241 s each on 8 vCPUs (AMD EPYC, Intel Xeon)."]}